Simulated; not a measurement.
{"formula": "Ta8O13(SO4)8", "space_group": "R-3", "property": "magnetic ground state among collinear orders", "method": {"name": "r²SCAN", "program": "dft", "known_error": "On insulators without a U in our tests, it told rightly whether a magnet has a net moment or is an antiferromagnet in 124 of 135, missed measured ordered moments by 0.4 μB on average, and gave an order to 9 of 22 that really have none. Its competing phases and elements may have used any of our builds. Put on one zero, their energies agreed within 0.13 meV per atom in nine of ten, but about one magnetic run in fifty ended in another state."}, "notes": ["The moments are spins alone, and a site's is that within a sphere whose radius is about 0.4 of its atom's shortest bond.", "A label such as O1 counts that element's sites, in the structure's order.", "The values with spin–orbit coupling rest on a further run, with no atom moved and the spins started along c. All the others leave it out.", "Where the moments lie on non-metals, the gap in r²SCAN can be far narrower than a hybrid functional's.", "With spin–orbit coupling a gap in r²SCAN is usually too narrow, so it needn't be nearer the real one than the gap without."], "caution": "Some of these results are doubtful; see the notes after them.", "values": {"magnetic_order": "ferromagnetic", "kind_of_order_is_decided_in_this_method": false, "net_moment_μB_per_formula_unit": 2.0, "magnetisation_T": 0.028, "site_moments_μB": {"O1": 1.83}, "with_spin_orbit": {"sizes_of_spin_moments_μB": {"O": {"from": 0.0, "to": 1.83}}, "net_spin_moment_μB_per_formula_unit": 2.0}, "without_it_on_the_same_k_points": {"sizes_of_spin_moments_μB": {"O": {"from": 0.0, "to": 1.83}}, "net_spin_moment_μB_per_formula_unit": 2.0}, "list_of_orders_from_another_structure_or_filling": [{"order": "spins opposed in 2/3 of the O1–O1 pairs at 10.38 Å and 2/3 at 10.67 Å", "energy_meV_per_magnetic_atom": -482}, {"order": "spins opposed in 2/3 of the O1–O1 pairs at 10.38 Å and 1/3 at 10.67 Å", "energy_meV_per_magnetic_atom": -482}, {"order": "parallel spins", "energy_meV_per_magnetic_atom": 0}, {"order": "spins opposed in none of the O1–O1 pairs at 10.38 Å and all at 10.67 Å", "energy_meV_per_magnetic_atom": 0.4}]}, "structure": {"cell": {"a": 10.373, "c": 26.486}, "sites": [["Ta", "6c", 0, 0, 0.3759], ["Ta", "18f", 0.0062, 0.4536, 0.8747], ["S", "6c", 0, 0, 0.1458], ["S", "18f", 0.0653, 0.4988, 0.3829], ["O", "3a", 0, 0, 0], ["O", "6c", 0, 0, 0.0926], ["O", "18f", -0.0035, 0.1322, 0.1674], ["O", "18f", 0.028, 0.8368, 0.2514], ["O", "18f", 0.0253, 0.5965, 0.4134], ["O", "18f", 0.0315, 0.759, 0.9657], ["O", "18f", 0.0505, 0.2933, 0.5008], ["O", "18f", 0.0697, 0.8908, 0.4137], ["O", "18f", 0.0733, 0.8975, 0.6731]], "relaxed_in": "r²SCAN", "starting_structure": "a guess, made by putting other elements into another crystal's structure, and relaxing or resizing it with learned potentials"}, "ground_state": {"method": "r²SCAN", "program": "dft", "energy_above_hull_meV_per_atom": 0}, "notes_on_the_results": {"notes": ["By their coarse meshes of k-points, the list's energies can be several meV off.", "The magnetic order is undecided, since the lowest states are too close to rank with confidence. One of them has opposed spins and no net moment, and the values are for another.", "This is the lowest state found from 12 collinear starts. The list's distances and energies, per magnetic atom, are from rougher runs with fewer k-points, on the structure to which parallel spins first relaxed. With the two compared states relaxed and with the full k-points, the best other state lies within 0.1 meV per magnetic atom of it. The list leaves out the state without moments, which lies at +2205. In the list, the states at 0 and +0.4 are metals. The atoms that count as magnetic here are 2% of the O.", "Parallel spins gain 493 meV per magnetic atom by a distortion that changes the crystal's symmetry, to which an opposed order led, and the comparison allows for that.", "A distortion to a lower symmetry strains the crystal by up to 0.4% and shifts atoms by up to 0.09 Å, which is averaged out in the structure that is given.", "The list is from before parallel spins gained 493 meV per magnetic atom, so its differences hold much of that gain, and aren't couplings of the spins.", "The ground state's band edges weren't searched for again with spin–orbit coupling, so its gap with that may be too wide."]}}